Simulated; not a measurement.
{"formula": "CoSb2Se4", "space_group": "C2/m", "property": "orbital make-up of the electronic states", "method": {"name": "r²SCAN+rVV10, with Löwdin's projections of the states", "program": "our DFT code", "known_error": "In our tests on 61 crystals, our DFT code and VASP agreed within 0.05 eV on a centre and 1 point on a share nine times in ten, but another choice of orbitals often changes a share by 10 to 60% of itself, and typically moves a centre by 0.1 eV, or by 0.3 for an early metal's d and 0.7 for a metal's p."}, "notes": ["Our DFT code projects the states on free atoms' orbitals, made orthogonal by Löwdin's method, and our own script averages over energy, so counts and shares are approximate.", "The values leave out spin–orbit coupling.", "The remaining notes are on the crystal's structure and ground state.", "Without a U, the gap in r²SCAN+rVV10 of a compound with moments on an open d shell can be several times too narrow.", "r²SCAN+rVV10 can choose the wrong magnetic order, or give one to a crystal that really has none."], "structure": {"cell": {"a": 12.669, "b": 3.943, "c": 15.395, "beta": 114.13}, "sites": [["Co", "2a", 0, 0, 0], ["Co", "2d", 0, 0.5, 0.5], ["Sb", "4i", 0.1467, 0, 0.3747], ["Sb", "4i", 0.223, 0, 0.8672], ["Se", "4i", 0.1494, 0, 0.1662], ["Se", "4i", 0.1489, 0, 0.547], ["Se", "4i", 0.3874, 0, 0.0403], ["Se", "4i", 0.4853, 0, 0.3283]], "relaxed_in": "r²SCAN+rVV10", "starting_structure": "a guess, made by putting other elements into another crystal's structure, and relaxing or resizing it with learned potentials"}, "values": {"filled_shells": null, "shares_of_the_band_edges_percent": null}, "ground_state": {"method": "r²SCAN+rVV10", "program": "our DFT code", "energy_above_hull_meV_per_atom": 59, "magnetic_order": "antiferromagnetic"}, "notes_on_the_results": {"notes": ["A run for this analysis departs from the ground state's: a moment differs by 0.20 μB and the bands overlap by at least 0.06 eV where they had a gap of 0.46, though this report still divides filled states from empty ones at the valence-band top. So one of the two isn't converged, or they are in different states. For that reason its figures, which follow, don't count as the crystal's values. Filled states per atom, of the shells that this analysis covers, with their centre, and in brackets their mean energies around the 10% and the 90% mark: Co 3d, 7.6 electrons at −2.46 eV (−4.57 to −0.45); Sb 5s, 1.9 electrons at −8.94 eV (−13.29 to −2.21); Sb 5p, 2.5 electrons at −4.55 eV (−11.52 to −1.82); Se 4p, 4.6 electrons at −3.28 eV (−6.22 to −1.11). Energies are from the valence-band top, and states are counted down to −12 eV, or −17 for Sb 5s, Sb 5p and Se 4p. A shell may have gaps between its marks, and a little weight in a distant band can pull either one far out.", "A run for this analysis departs from the ground state's: a moment differs by 0.20 μB and the bands overlap by at least 0.06 eV where they had a gap of 0.46, though this report still divides filled states from empty ones at the valence-band top. So one of the two isn't converged, or they are in different states. For that reason its figures, which follow, don't count as the crystal's values. States within 0.3 eV of the valence-band top: 68% Co 3d, 22% Se 4p, 5% Sb 5p, 3% Sb 5s and 3% in other orbitals. The highest filled state itself is 77% Co 3d, 12% Se 4p, 7% Sb 5p, 2% Sb 5s and 3% in other orbitals. States within 0.3 eV of the conduction-band bottom: 65% Co 3d, 23% Se 4p, 6% Sb 5p, 4% Sb 5s and 3% in other orbitals. The lowest empty state itself is 86% Co 3d, 6% Sb 5p, 5% Se 4p, 1% Sb 5s and 3% in other orbitals. The analysis covers only Co 3d, Sb 5s, Sb 5p and Se 4p, so any other shell, such as the s of Co, counts among the other orbitals, however large its part."]}, "run_times": {"this_property": ["Our DFT code, r²SCAN+rVV10 single point with density of states, 2 runs (28 atoms, 280-point k-mesh for the density of states, spin-polarised): 5.9 min (72 k-points) and 5.9 min (132 k-points) on 16 vCPUs (AMD EPYC)."]}}